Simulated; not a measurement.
{"property": "migration barrier, by several methods", "host": "AlAs", "host_structure": "zinc-blende", "defect": "interstitial Sn", "charge": 2, "unpaired_electrons": 0, "definition": "The highest point of the lowest path that was found on which the guest can travel without end in at least one direction, counted from the defect's lowest form (a form is a relaxed local minimum), at a fixed charge and spin. As for diffusion in equilibrium, the path needn't pass through that form, though a guest that starts there has to get out of it first. The guest may take a host atom's site while that atom stays beside it (within 3.3 Å for the lowest form, unless the path has a lower one, and about 4.7 Å on the way, or 0.3 Å more in the larger cell). It leaves out the energy to form the defect, and any trapping at others. That path is r²SCAN's, for travel in all three dimensions. A rough first look in r²SCAN tried the charges +4, +2 and 0. This one was taken as the lowest of those over part of the gap. It needn't be the stable one at a given Fermi level.", "in_every_method": "The structures are r²SCAN's, in fixed supercells on the host's r²SCAN lattice, and the other methods' values are at those. A method shares the doubts of those that it builds on. There is no zero-point, thermal or spin–orbit term, and the two functionals have no added dispersion term. The values are for supercells with no spin polarisation, and a state with opposite moments on two parts of the defect can be lower. A charged cell has a uniform background, and no correction, which would nearly cancel in a barrier.", "check_against_measurements": "The measured barriers were of guests and vacancies, mostly in silicon, all under 2.1 eV, and none of a halogen. RPA+ and CCSD(T) came no nearer than r²SCAN. The search can miss a lower form or path, which no later method would mend, and a measured barrier can include trapping or be along a harder direction.", "methods": [{"method": "r²SCAN", "program": "dft", "how": "Plane-wave PAW DFT, on the host's r²SCAN lattice, with the supercell fixed and all atoms free. Forms were relaxed from many starts and joined by climbing-image elastic bands, in r²SCAN at 420 eV, in 64 sites with 2×2×2 k-points. The search then went on from its low forms and hops in 216 sites with one mean-value k-point. In all it took 102 relaxations and 66 bands in r²SCAN. r²SCAN's barrier is from single points on the deciding structures, at 520 eV with 2×2×2 k-points. Those runs were made earlier, and aren't among the times below.", "known_error": "It missed 20 measured barriers in covalent semiconductors by 0.11 eV on average (at worst 0.75 too low).", "barrier_eV": 0.97}, {"method": "HSE06", "program": "dft", "how": "r²SCAN's value, plus the change from r²SCAN to HSE06 in self-consistent single points, in 64 sites at 520 eV with 2×2×2 k-points.", "known_error": "It missed 20 measured barriers in covalent semiconductors by 0.14 eV on average (at worst 0.76 too low).", "barrier_eV": 0.99}, {"method": "RPA+ on r²SCAN's orbitals", "program": "dft", "how": "r²SCAN's value, plus the change from r²SCAN to exact exchange with random-phase correlation and a local short-range correction, evaluated once on r²SCAN's orbitals. That is for the whole cell of 64 sites at 500 eV, without the cores' correlation, at the one k-point (½, ½, 0).", "known_error": "It missed 19 measured barriers in covalent semiconductors by 0.11 eV on average (at worst 0.78 too low). Another k-point moved its change by up to 0.24 eV in a test with a small gap, and by 0.03 or less in four others.", "barrier_eV": 1.0, "each_run_with_its_scf": ["16.2 minutes on 32 vCPUs, with 19 GiB", "66.9 minutes on 32 vCPUs, with 19 GiB"]}, {"method": "RPA+ on HSE06's orbitals", "program": "dft", "how": "HSE06's value, plus the change from HSE06 to exact exchange with random-phase correlation and a local short-range correction, evaluated once on HSE06's orbitals. That is for the whole cell of 64 sites at 500 eV, without the cores' correlation, at the one k-point (½, ½, 0).", "known_error": "It missed 20 measured barriers in covalent semiconductors by 0.11 eV on average (at worst 0.77 too low). Other k-points moved its change by up to 0.05 eV in five hops in Si and Ge.", "barrier_eV": 0.99, "each_run_with_its_scf": ["29.6 minutes on 32 vCPUs, with 25 GiB", "23.6 minutes on 32 vCPUs, with 25 GiB"]}, {"method": "CCSD(T) embedded in RPA+", "program": "dft", "how": "The value in RPA+ on HSE06's orbitals, plus the change when coupled cluster with singles, doubles and perturbative triples replaces it for a region around the defect, in the same cell and at the same k-point. It keeps about 8 to 11 virtual natural orbitals for each occupied one, with an MP2 correction for more. The rest of the crystal stays in RPA+.", "known_error": "It missed 20 measured barriers in covalent semiconductors by 0.11 eV on average (at worst 0.73 too low). A larger region or more virtual orbitals moved it by up to 0.03 eV in five simple closed-shell hops.", "why_null": "It wasn't run, since a region of whole shells, with all the nearest neighbours of the atoms that change, would have over about 48 occupied orbitals, the limit that was set for these machines' memory.", "barrier_eV": null}], "structures": {"about": "r²SCAN's places in the smaller cell, in Å, of the atoms near the change, at the minimum and then at the saddle, where like atoms are paired by nearness. The saddle needn't lie beside the minimum, so the arrows needn't show a single hop, and an atom's periodic image may be nearer to the guest than the place that is shown.", "unit_cell_ang": [[5.678, 0.0, 0.0], [0.0, 5.678, 0.0], [0.0, 0.0, 5.678]], "supercell_ang": [[0.0, -11.356, 0.0], [-11.356, 0.0, 0.0], [0.0, 0.0, -11.356]], "atoms": ["Sn 0.00 0.00 0.00 → -0.96 -0.94 -0.96", "Al -1.57 -1.57 -1.57 → -1.34 -4.15 -1.34", "As -2.94 -2.94 -2.94 → -2.73 -2.70 -2.72", "As 0.01 -2.91 0.00 → 0.26 -3.31 0.26", "As 0.00 -5.68 -2.84 → -0.01 -5.69 -2.83", "As -2.84 -5.68 0.01 → -2.83 -5.69 -0.01", "As 0.00 0.00 -2.90 → 0.12 0.18 -3.08", "As -2.90 0.00 0.00 → -3.08 0.18 0.12", "Al 1.57 -1.57 1.58 → 1.45 -1.41 1.45", "Al -1.57 1.57 1.58 → -1.48 1.46 1.46", "Al 1.58 1.57 -1.56 → 1.46 1.46 -1.48", "As 0.00 2.91 0.00 → 0.01 2.79 0.01", "As 2.91 0.00 0.01 → 2.81 -0.01 -0.03", "As 0.00 0.00 2.91 → -0.03 -0.01 2.81", "Al -1.40 -4.29 -4.29 → -1.43 -4.20 -4.32", "Al -4.29 -4.29 -1.40 → -4.32 -4.20 -1.43", "Al -1.44 -4.28 1.45 → -1.41 -4.43 1.64", "Al 1.46 -4.29 -1.45 → 1.64 -4.43 -1.41", "Al -1.45 -7.07 -1.44 → -1.42 -7.22 -1.42"]}, "run_times": ["r²SCAN single point, in the DFT code, 2 runs (65 atoms): 13 to 16 s each on 16 vCPUs (AMD EPYC).", "HSE06 single point, in the DFT code, 2 runs (65 atoms): 81 to 103 s each on 16 vCPUs (AMD EPYC).", "RPA+ single point on r²SCAN's orbitals, in the DFT code, 2 runs (65 atoms): 976 to 4,015 s each on 32 vCPUs (AMD EPYC, Intel Xeon).", "RPA+ single point on HSE06's orbitals, in the DFT code, 2 runs (65 atoms): 1,414 to 1,781 s each on 32 vCPUs (AMD EPYC, Intel Xeon)."]}